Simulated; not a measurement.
{"property": "binding of a point defect to a dislocation", "host": "Rh", "host_structure": "fcc", "dislocation": "1/2⟨110⟩ edge dislocation", "burgers_vector": "1/2⟨110⟩, 2.67 Å long", "line": "⟨112⟩", "glide_plane": "{111}", "defect": "Au in place of Rh", "series": ["Substitutes for Rh, and its vacancy, at the 1/2⟨110⟩ edge dislocation in Rh, by defect", "Au in place of Rh at the dislocations of Rh, by dislocation", "Substitutional Au at the 1/2⟨110⟩ edge dislocation in fcc elements, by host"], "definition": "The defect's energy in the perfect crystal less that at its best place found at the core, each over the same cell without it, so that a positive value means attraction. The defect is defined by the atoms added and removed, and may take any shape.", "cell": "A periodic cell of 744 atoms, 9.3 Å long along the line, has two straight dislocations of opposite sign. Each lies 24 Å from the nearest other, and the cell was strained to cancel its mean normal stresses across the line, which leaves shear stresses of up to 1.4 GPa. Like dislocations repeat every 42 Å on a glide plane, which makes a split or spread core narrower than a lone one. One dislocation takes the defect.", "method": "Plane-wave PAW DFT in our DFT code, at 0 K, with no vibrations or spin–orbit coupling. Every run has a cutoff of 330 eV (the middle of its fade, and below the program's default for many elements), with our DFT code's larger frozen core for Rh, and Gaussian smearing of 0.25 eV. PBEsol relaxed the structures, at its own lattice. The values in r²SCAN and RPBE are single points on those, scaled to each one's own volume. Each supercell's energy follows our DFT code's search for lower electronic states, magnetic ones included. The reference is a perfect supercell of 288 atoms with the same length along the line. Forces are under 0.02 eV/Å, with the atoms over 11 Å across the line from the defect held, on a 1×1×2 k-mesh that is shifted by a quarter step. Half-shifted meshes of 2×2×7 and 3×3×7 in the two cells, run from the same moments with no new search, change PBEsol's binding by +0.04 eV, which is added to each method's value. They also decide between places within 0.08 eV.", "search": "At the core the learned potential PET-MAD made 47 relaxations, from unlike sites and from random leaps. DFT relaxed 5 structures: the lowest of those and some sites picked for their strain or bonding. The perfect crystal was searched likewise, with 1 in DFT.", "known_errors": "This kind of calculation narrowly missed its check against measurements. r²SCAN gave 9 of 13 bindings within a factor of 1.5 (median error 18%), while H in Al, N in Fe, O in Ta and Ag in Al were 36 to 70% too weak. Differences between like cases had 13 of 16 signs right, but a median error of 53%, where 50% was allowed. That covers only the hosts Al, Fe, Ni, Cu, Ag, Ta and W. In a test with embedded-atom potentials, this cell bound a vacancy 16% more strongly in Al and 26% more strongly in Cu than a cell over twice as wide. In 5 DFT repeats, a line at least half as long again changed the binding by 0.015 eV (3%) on average. In 11 random cases, a search twice as wide and from another seed changed none by over 0.03 eV (3%). On nine bindings in Al, Cu, Mo and W, eight of them in smaller cells, r²SCAN in VASP differed by 0.012 eV (2%) on average, and by at most 0.035 eV (9%). On 27 in Al, Nb and Ta it differed by 0.029 eV (4%) on average, and most for Fe, whose moments differed too: by 0.12 eV (14%) in Ta, and by 0.23 eV in Nb, where our DFT code found no binding. In 58 tests of r²SCAN, PBEsol and RPBE on small cells, these settings gave forces within 0.5% of those at 600 eV with the default cores.", "binding_energy_eV": {"PBEsol": 0.47, "r²SCAN": 0.48, "RPBE": 0.45}, "agreement": "All find attraction. They span 0.03 eV, or 6% of their mean size.", "by_place": {"about": "PBEsol's binding at each unlike place that it relaxed, on the relaxations' mesh, plus the finer meshes' change of the best place's binding. So the other rows can be 0.1 eV off.", "columns": ["x from the core's middle (Å)", "y", "the clean site's volume (% over the crystal's)", "nearest atoms", "binding (eV)"], "rows": [[-4.2, 1.3, 7.6, "13 Rh at 2.64–3.13 Å", 0.47], [3.1, 1.3, 6.9, "13 Rh at 2.64–3.24 Å", 0.45], [18.4, -0.3, 0.0, "12 Rh at 2.71–2.73 Å", 0.0, "between the dislocations"], [-4.9, -0.8, -2.3, "11 Rh at 2.57–2.76 Å", 0.0], [-3.7, -3.1, -3.2, "12 Rh at 2.61–2.77 Å", -0.18]]}, "structures_in_PBEsol": {"about": "Of the main states. Atoms are given in Å from the guest, with z along the line, and at the core y normal to {111}. The crystal's nearest neighbours are 2.67 Å apart. A Löwdin charge depends on its basis, and suits only a comparison of the two places.", "clean_core": {"atoms_unlike_the_crystal's_by_common_neighbour_analysis_in_4.63_ang_of_line": {"hcp": 10, "other": 8}}, "at_the_core": {"ang_from_the_core's_middle": 4.4, "side": "away from the extra half-plane (stretched)", "clean_site's_Voronoi_volume_percent_over_the_crystal's": 7.6, "nearest_atoms": "13 Rh at 2.64–3.13 Å", "ang_off_its_site": 0.04, "host_atoms_that_moved_over_0.3_bonds": 0, "Lowdin_charge_e": 0.46, "moment_added_to_the_cell_muB": 0.0, "atoms": ["Au 0.00 0.00 0.00", "Rh 0.55 -2.31 -1.15", "Rh -1.39 2.21 0.64", "Rh -0.74 -2.28 1.25", "Rh -1.50 0.03 2.27", "Rh 1.57 2.12 0.71", "Rh 0.06 2.14 -1.69", "Rh 1.56 -0.03 -2.25", "Rh -1.53 0.03 -2.44", "Rh 1.56 -0.04 2.43", "Rh -2.94 0.10 -0.15", "Rh 3.01 -0.04 0.12", "Rh 1.80 -2.26 1.13", "Rh -2.00 -2.17 -1.05", "Rh 0.07 2.10 2.96", "Rh -2.74 2.26 -1.70", "Rh 2.95 2.09 -1.60", "Rh 3.08 -2.25 -1.21"]}, "in_the_perfect_crystal": {"nearest_atoms": "12 Rh at 2.71–2.72 Å", "ang_off_its_site": 0.0, "host_atoms_that_moved_over_0.3_bonds": 0, "Lowdin_charge_e": 0.51, "moment_added_to_the_cell_muB": 0.0, "atoms": ["Au 0.00 0.00 0.00", "Rh -1.36 0.00 -2.35", "Rh 1.36 0.00 2.35", "Rh 1.36 0.00 -2.35", "Rh -1.36 0.00 2.35", "Rh -1.36 2.22 0.78", "Rh 1.36 -2.22 -0.78", "Rh 0.00 2.22 -1.57", "Rh 0.00 -2.22 1.57", "Rh 1.36 2.22 0.78", "Rh -1.36 -2.22 -0.78", "Rh -2.72 0.00 0.00", "Rh 2.72 0.00 0.00", "Rh 0.00 -2.18 -3.08", "Rh 0.00 2.18 3.08", "Rh 2.67 2.18 -1.54", "Rh -2.67 -2.18 1.54", "Rh -2.67 2.18 -1.54", "Rh 2.67 -2.18 1.54"]}}, "run_times": ["PBEsol relaxation of the host alone in the dipole's cell, with a search for lower electronic states, in our DFT code (744 atoms): 226 s on one H200.", "a search of a defect's sites and shapes, with the learned potential PET-MAD, 2 runs (288 to 744 atoms): 85 to 122 s each on 16 vCPUs (Intel Xeon).", "PBEsol relaxation of the defect in the dipole's cell, with a search for lower electronic states, in our DFT code, 5 runs (744 atoms): 215 to 225 s each on one H100.", "PBEsol single point of the host alone in the dipole's cell, on a finer mesh, in our DFT code (744 atoms): 194 s on one H200.", "PBEsol single point of the defect in the dipole's cell, on a finer mesh, in our DFT code, which lacked memory, which ended unfinished, 2 runs: 3 s each on 32 vCPUs (Intel Xeon).", "PBEsol single point of the host alone in the dipole's cell, on a finer mesh, in our DFT code (744 atoms): 136 s on one H100.", "PBEsol single point of the defect in the dipole's cell, on a finer mesh, in our DFT code, 2 runs (744 atoms): 134 s each on one H100.", "r²SCAN single point of the defect in the dipole's cell, with a search for lower electronic states, in our DFT code (744 atoms): 397 s on one H100.", "r²SCAN single point of the host alone in the dipole's cell, with a search for lower electronic states, in our DFT code (744 atoms): 344 s on one H200.", "RPBE single point of the defect in the dipole's cell, with a search for lower electronic states, in our DFT code (744 atoms): 205 s on one H100.", "RPBE single point of the host alone in the dipole's cell, with a search for lower electronic states, in our DFT code (744 atoms): 210 s on one H200.", "PBEsol relaxation of the host alone in the perfect supercell, with a search for lower electronic states, in our DFT code (288 atoms): 783 s on 16 vCPUs (AMD EPYC).", "PBEsol relaxation of the defect in the perfect supercell, with a search for lower electronic states, in our DFT code (288 atoms): 923 s on 16 vCPUs (AMD EPYC).", "PBEsol single point of the host alone in the perfect supercell, on a finer mesh, in our DFT code (288 atoms): 35 s on one H200.", "PBEsol single point of the defect in the perfect supercell, on a finer mesh, in our DFT code (288 atoms): 34 s on one H100.", "r²SCAN single point of the defect in the perfect supercell, with a search for lower electronic states, in our DFT code (288 atoms): 1,745 s on 16 vCPUs (AMD EPYC).", "r²SCAN single point of the host alone in the perfect supercell, with a search for lower electronic states, in our DFT code (288 atoms): 1,391 s on 16 vCPUs (AMD EPYC).", "RPBE single point of the defect in the perfect supercell, with a search for lower electronic states, in our DFT code (288 atoms): 1,460 s on 16 vCPUs (AMD EPYC).", "RPBE single point of the host alone in the perfect supercell, with a search for lower electronic states, in our DFT code (288 atoms): 789 s on 16 vCPUs (AMD EPYC)."]}